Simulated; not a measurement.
{"material": "Pm-3m TbMg(100) on Fm-3m GeTe(100)", "family": "metals on semiconductors and insulators", "design": {"substrate": "GeTe Fm-3m", "film": "TbMg", "fit": 1}, "method": "One abrupt interface between two stoichiometric slabs in vacuum, at 0 K, with the film strained to the substrate. Indices are on the axes of each space group's standard setting. Each crystal was relaxed beforehand in r²SCAN+rVV10 in VASP. The learned potential PET-MAD ranked its faces and endings, and with D3 chose the arrangement, and but for magnetic metals and some other magnets set the film's thinning and inner displacements and each slab's far face, which DFT holds as they are. r²SCAN+rVV10 in our DFT code (PAW, 480 eV, dipole correction) relaxed up to 6 Å on each side of the interface, and the same atoms of each slab alone, for up to three pairs of endings. The values are those of the pair with the highest work of separation less the cost of its two cuts, which is the potential's less what the bare slabs gain in DFT. Band edges are those of the unstrained bulk crystals in HSE06, plus any spin–orbit shift from r²SCAN in VASP, lined up by the atoms' potentials in each slab's middle, and followed to the interface along any field there.", "check_against_measurements": {"summary": "The barriers were compared with published measurements on 249 pairs, whatever face was measured and with a pair's two barriers related by its measured gap, and were 0.45 eV off for electrons and 0.53 for holes (root mean square), with the largest misses on wide gaps. Their differences between two substrates under one metal beat predicting none, though for electrons only narrowly without the gaps of over 5 eV, but those between two metals on one substrate didn't: they were 0.44 eV off against 0.38, though 70% of those measured at 0.2 eV or more had the right sign. The works were compared with those of 62 pairs, mostly from liquid drops on ceramics or glass and then raised by 28% (the median by which the solid metals' calculated surface energies exceed their liquids' measured surface tensions), and were 0.76 J/m² too high on average, most of all on nitrides, SiC and diamond, and their differences were worse than predicting none (1.04 against 0.54 J/m²). The dipole is unchecked. Where two metals' barriers were calculated to differ by 0.65 eV or more, the measured difference was typically a third of that, so a ranking of metals is the calculation's, and may not hold in real contacts. The 25 electron barriers that were calculated at 0.6 eV or less, with 1.5 eV or more for holes, were 0.5 eV too low on average. About a fifth of the library was added after this comparison: most of its magnets, ordered alloys and semimetals, every crystal of over 24 atoms, and those with Pr, Nd or a noble gas. Eleven electron barriers with those metals, seven of them Cr's, were then 0.77 eV off, or 0.43 without Cr on BN, which was 2.2 eV too low. Three more were stopped unfinished.", "properties": {"electron barrier": {"bar": "missed, with an error in a change of substrate of 0.63 eV, against a bar of 0.40 and 1.31 for predicting no change", "least_change_taken_as_resolved": "0.65 eV"}, "hole barrier": {"bar": "missed, with an error in a change of substrate of 0.80 eV, against a bar of 0.40 and 1.71 for predicting no change", "least_change_taken_as_resolved": "0.8 eV"}}, "failed": {"a barrier's change between two metals on one substrate": "an error of 0.44 eV, against a bar of 0.40 and 0.38 for predicting no change", "work of separation": "an error in a change of 1.04 J/m², against a bar of 0.45 and 0.54 for predicting no change"}}, "known_limit": "Against measurements of liquid metals on crystals with a gap, this method's works of separation did worse than predicting no change. They are those of ideal, clean faces, and can be many times the measured ones, above all on diamond, SiC and nitrides. Where our DFT code holds a lanthanide's 4f shell in the core, it uses pslibrary's PAW files with an added f projector. That projector was set by agreement with VASP, so a repeat in VASP isn't wholly independent. Our DFT code often warns that a k-mesh, which is shifted off Γ, lacks the crystal's symmetry. For 107 bulk crystals with that warning, the HSE06 gaps were within 0.1 eV of VASP's. Its effect on the slabs is untested.", "warnings": ["Spin–orbit coupling may close or invert GeTe's gap, which these edges don't allow for, so they may be out by a few tenths of an eV.", "The 4f electrons of Tb are held in the core, as for a trivalent atom, by pslibrary's PAW files with an added f projector that was set by agreement with VASP.", "Nothing tests how far the two crystals would react in time, or whether this interface could be grown. Other faces, endings or oxygen contents can give very different values."], "caution": "Some of these results are doubtful; see the notes after them.", "substrate": {"formula": "GeTe", "space_group": "Fm-3m", "lattice_lengths_A": [5.945, 5.945, 5.945], "face": "(100)", "cells_in_the_ending": 1, "outer_planes_before_relaxing": "GeTe, GeTe at 3.0 Å", "on_the_relaxed_bare_face": "each element's outermost atom lies at a depth of 0.0 Å for Te and 0.2 Å for Ge", "hse06_gap_eV": 0.28, "r2scan_rvv10_gap_without_spin_orbit_coupling_eV": 0.12, "spin_orbit_coupling_included": true, "bare_ionisation_energy_eV": 4.28, "bare_electron_affinity_eV": 4.0}, "film": {"formula": "TbMg", "space_group": "Pm-3m", "lattice_lengths_A": [3.788, 3.788, 3.788], "face": "(100)", "cells_in_the_ending": 1, "outer_planes_before_relaxing": "Tb, Mg at 1.9 Å", "on_the_relaxed_bare_face": "each element's outermost atom lies at a depth of 0.0 Å for Tb and 1.8 Å for Mg", "note": "The lattice lengths are the unstrained crystal's, and the bare levels the strained film's.", "bare_work_function_eV": 2.9}, "fit": "5 cells of TbMg(100) on 4 of GeTe(100), with [02-1] along [011], in 70.7 Å² and 104 atoms; the film is strained by −0.8% and −0.8% in the plane and +1.0% along its normal", "values": {"electron_barrier_eV": 0.38, "hole_barrier_eV": -0.1, "work_of_separation_J_per_m2": 2.83, "shortest_distance_across_A": 2.65, "interface_dipole_eV": -1.48}, "standard_errors": {"electron_barrier_eV": 0.2, "hole_barrier_eV": 0.2, "interface_dipole_eV": 0.2}, "definitions": {"electron_barrier_eV": "The substrate's conduction edge less the Fermi level.", "hole_barrier_eV": "The Fermi level less the substrate's valence edge.", "work_of_separation_J_per_m2": "The energy to part the interface into two relaxed slabs, with the film still strained.", "shortest_distance_across_A": "The shortest distance between an atom of the substrate and one of the film.", "interface_dipole_eV": "How far joining raises the film's levels against the substrate's, from where a common vacuum level puts them.", "standard_errors": "Rough allowances for tied endings, a field in a slab, charge in r²SCAN's bands or a semimetal's gap on the k-mesh. They aren't statistical, and leave out the method's own error."}, "search": ["the learned potential PET-MAD, with D3's dispersion, relaxed 32 placings of 2 pairs of endings, and has a work of separation of 2.81 J/m² for this one", "GeTe ends, before relaxing and in one cell of its face, in GeTe, GeTe at 3.0 Å", "TbMg ends, before relaxing and in one cell of its face, in Tb, Mg at 1.9 Å", "the potential has no spin, and was given Y in place of Tb"], "other_endings": [], "bonding": "shortest distance across 2.65 Å (Mg–Ge, the film's atom first); contacts within 1.17 times their covalent radii and 0.7 Å of both atoms' shortest: Mg–Ge 4.2 per nm² at 2.65–2.78 Å, Tb–Ge 21.2 per nm² at 2.75–3.28 Å, Tb–Te 14.1 per nm² at 2.98–3.23 Å", "structure": {"cell_A": [[8.407, 0.0, 0.0], [0.0, 8.407, 0.0], [0.0, 0.0, 50.4]], "symbols": "Ge Te Ge Te Ge Te Ge Te Ge Te Ge Te Ge Te Ge Te Ge Te Ge Te Ge Te Ge Te Ge Te Ge Te Ge Te Ge Te Ge Te Ge Te Ge Te Ge Te Ge Te Ge Te Ge Te Ge Te Ge Te Ge Te Ge Te Ge Te Ge Te Ge Te Ge Te Ge Te Mg Tb Mg Tb Mg Tb Mg Tb Mg Tb Mg Tb Mg Tb Mg Tb Mg Tb Mg Tb Mg Tb Mg Tb Mg Tb Mg Tb Mg Tb Mg Tb Mg Tb Mg Tb Mg Tb Mg Tb", "substrate_atoms": 64, "positions_from_the_learned_potential_A": [[2.1, 2.27, 6.81], [0.0, 8.29, 6.64], [8.4, 0.09, 9.48], [2.1, 2.0, 9.6], [2.1, 2.1, 12.62], [0.0, 0.0, 12.62], [0.0, 0.0, 15.59], [2.1, 2.1, 15.59], [2.1, 2.1, 18.56], [0.0, 0.0, 18.56], [0.0, 0.0, 21.54], [2.1, 2.1, 21.54], [2.13, 1.85, 24.37], [0.03, 0.02, 24.44], [0.48, 7.6, 28.05], [2.96, 2.21, 27.57], [2.1, 6.47, 6.81], [0.0, 4.08, 6.64], [8.4, 4.3, 9.48], [2.1, 6.2, 9.6], [2.1, 6.31, 12.62], [0.0, 4.2, 12.62], [0.0, 4.2, 15.59], [2.1, 6.31, 15.59], [2.1, 6.31, 18.56], [0.0, 4.2, 18.56], [0.0, 4.2, 21.54], [2.1, 6.31, 21.54], [2.11, 6.07, 24.4], [8.4, 4.24, 24.4], [2.09, 3.77, 29.62], [1.93, 5.55, 27.39], [6.31, 2.27, 6.81], [4.2, 8.29, 6.64], [4.2, 0.09, 9.48], [6.31, 2.0, 9.6], [6.31, 2.1, 12.62], [4.2, 0.0, 12.62], [4.2, 0.0, 15.59], [6.31, 2.1, 15.59], [6.31, 2.1, 18.56], [4.2, 0.0, 18.56], [4.2, 0.0, 21.54], [6.31, 2.1, 21.54], [6.31, 1.85, 24.42], [4.2, 0.01, 24.47], [3.65, 0.37, 29.29], [7.05, 2.17, 28.2], [6.31, 6.47, 6.81], [4.2, 4.08, 6.64], [4.2, 4.3, 9.48], [6.31, 6.2, 9.6], [6.31, 6.31, 12.62], [4.2, 4.2, 12.62], [4.2, 4.2, 15.59], [6.31, 6.31, 15.59], [6.31, 6.31, 18.56], [4.2, 4.2, 18.56], [4.2, 4.2, 21.54], [6.31, 6.31, 21.54], [6.33, 6.08, 24.34], [4.22, 4.27, 24.44], [5.26, 5.6, 29.5], [6.46, 6.61, 27.34], [5.4, 5.61, 43.76], [6.24, 8.13, 41.78], [5.4, 5.61, 39.85], [6.23, 8.14, 37.95], [5.39, 5.61, 36.04], [6.2, 8.18, 34.09], [5.58, 5.61, 32.14], [6.3, 8.17, 30.01], [7.08, 2.25, 43.76], [7.92, 4.77, 41.78], [7.08, 2.25, 39.85], [7.92, 4.77, 37.95], [7.08, 2.25, 36.04], [7.93, 4.78, 34.2], [7.15, 2.35, 32.24], [7.91, 4.78, 29.41], [2.03, 3.93, 43.76], [2.87, 6.45, 41.78], [2.03, 3.93, 39.85], [2.87, 6.45, 37.95], [2.03, 3.93, 36.04], [2.89, 6.45, 34.09], [1.92, 3.83, 32.23], [2.72, 6.41, 30.26], [3.72, 0.57, 43.76], [4.55, 3.09, 41.78], [3.72, 0.57, 39.85], [4.55, 3.09, 37.95], [3.71, 0.57, 36.04], [4.55, 3.11, 34.11], [3.65, 0.64, 32.09], [4.74, 2.95, 30.03], [0.35, 7.29, 43.76], [1.19, 1.41, 41.78], [0.35, 7.3, 39.85], [1.19, 1.41, 37.95], [0.35, 7.3, 36.04], [1.18, 1.34, 34.13], [0.23, 7.18, 32.15], [1.01, 1.26, 29.96]], "relaxed_positions_A": [[2.1, 2.27, 6.81], [0.0, 8.29, 6.64], [8.4, 0.09, 9.48], [2.1, 2.0, 9.6], [2.1, 2.1, 12.62], [0.0, 0.0, 12.62], [0.0, 0.0, 15.59], [2.1, 2.1, 15.59], [2.1, 2.1, 18.56], [0.0, 0.0, 18.56], [0.0, 0.0, 21.54], [2.1, 2.1, 21.54], [2.1, 1.87, 24.33], [0.02, -0.01, 24.44], [0.44, 7.63, 27.99], [2.95, 2.13, 27.57], [2.1, 6.47, 6.81], [0.0, 4.08, 6.64], [8.4, 4.3, 9.48], [2.1, 6.2, 9.6], [2.1, 6.31, 12.62], [0.0, 4.2, 12.62], [0.0, 4.2, 15.59], [2.1, 6.31, 15.59], [2.1, 6.31, 18.56], [0.0, 4.2, 18.56], [0.0, 4.2, 21.54], [2.1, 6.31, 21.54], [2.09, 6.07, 24.34], [8.39, 4.17, 24.4], [2.1, 3.74, 29.57], [1.97, 5.64, 27.4], [6.31, 2.27, 6.81], [4.2, 8.29, 6.64], [4.2, 0.09, 9.48], [6.31, 2.0, 9.6], [6.31, 2.1, 12.62], [4.2, 0.0, 12.62], [4.2, 0.0, 15.59], [6.31, 2.1, 15.59], [6.31, 2.1, 18.56], [4.2, 0.0, 18.56], [4.2, 0.0, 21.54], [6.31, 2.1, 21.54], [6.31, 1.88, 24.34], [4.2, -0.02, 24.46], [3.66, 0.38, 29.39], [7.04, 2.17, 28.25], [6.31, 6.47, 6.81], [4.2, 4.08, 6.64], [4.2, 4.3, 9.48], [6.31, 6.2, 9.6], [6.31, 6.31, 12.62], [4.2, 4.2, 12.62], [4.2, 4.2, 15.59], [6.31, 6.31, 15.59], [6.31, 6.31, 18.56], [4.2, 4.2, 18.56], [4.2, 4.2, 21.54], [6.31, 6.31, 21.54], [6.31, 6.06, 24.3], [4.22, 4.2, 24.43], [5.31, 5.6, 29.56], [6.41, 6.6, 27.32], [5.4, 5.6, 43.8], [6.24, 8.12, 41.82], [5.4, 5.6, 39.89], [6.24, 8.13, 37.99], [5.4, 5.6, 36.08], [6.18, 8.2, 34.15], [5.63, 5.61, 32.18], [6.32, 8.16, 30.01], [7.09, 2.24, 43.8], [7.92, 4.76, 41.82], [7.09, 2.24, 39.89], [7.92, 4.76, 37.99], [7.08, 2.24, 36.08], [7.97, 4.77, 34.28], [7.15, 2.32, 32.28], [7.94, 4.8, 29.35], [2.04, 3.92, 43.8], [2.88, 6.44, 41.82], [2.04, 3.92, 39.89], [2.88, 6.44, 37.99], [2.04, 3.92, 36.08], [2.91, 6.43, 34.15], [1.92, 3.77, 32.22], [2.72, 6.37, 30.3], [3.72, 0.56, 43.8], [4.56, 3.08, 41.82], [3.72, 0.56, 39.89], [4.56, 3.08, 37.99], [3.72, 0.56, 36.08], [4.56, 3.12, 34.18], [3.65, 0.65, 32.16], [4.73, 2.94, 30.06], [0.36, 7.28, 43.8], [1.2, 1.4, 41.82], [0.36, 7.28, 39.89], [1.2, 1.4, 37.99], [0.36, 7.28, 36.08], [1.18, 1.31, 34.22], [0.23, 7.19, 32.24], [1.02, 1.22, 29.98]], "largest_force_eV_per_A": 0.022}, "notes_on_the_results": {"warnings": ["The Fermi level has reached r²SCAN's own valence band, whose carriers hold it back, so the barriers are less sure. The edges are read just behind the relaxed atoms.", "A negative barrier's size isn't reliable, since the edges were corrected after the charge had settled, and the k-mesh misses the band's extremum. It means that there is little or no barrier, and that the other is about the gap.", "The joined cell has rearranged, moving an atom of Ge in GeTe by 3.0 Å, and another search could end elsewhere.", "The crystals have begun to react or mix, and the values include that. These atoms have lost at least half of their shortest bonds to their own crystal, and are bonded to the other: 2 Ge of GeTe (from Te to Mg), 1 Ge of GeTe (from Te to Tb) and 1 Te of GeTe (from Ge to Tb)."]}, "run_times": ["structure search with the learned potential PET-MAD and D3 (104 atoms): 206 s on 16 vCPUs (Intel Xeon).", "r²SCAN+rVV10 potentials and edges of a bulk crystal in our DFT code (2 atoms): 3 s on 16 vCPUs (AMD EPYC).", "HSE06 band edges of a bulk crystal in our DFT code (2 atoms): 5 s on 16 vCPUs (AMD EPYC).", "r²SCAN+rVV10 relaxation of a slab in our DFT code, 3 runs (40 to 104 atoms): 46 to 291 s each on 16 vCPUs (Intel Xeon).", "r²SCAN+rVV10 single point of a slab in our DFT code, 3 runs (40 to 104 atoms): 35 to 377 s each on 16 vCPUs (Intel Xeon)."]}